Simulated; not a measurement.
{"formula": "Hf2I3Br3", "space_group": "P-62m", "property": "band gap", "method": {"name": "HSE06, without phonons or spin–orbit coupling, but for the values that name the coupling", "program": "dft", "known_error": "In our tests on 27 semiconductors to which it gave under 1 eV, HSE06 missed the measured gap by 0.2 eV on average."}, "notes": ["The change that spin–orbit coupling makes to the gap is from HSE06 made self-consistent with it."], "values": {"band_gap_eV": 0.61, "gap_type": "indirect", "valence_top_at": "L", "conduction_bottom_at": "M", "least_direct_gap_eV": 0.8, "least_direct_gap_at": "L", "band_gap_with_spin_orbit_eV": 0.6, "least_direct_gap_with_spin_orbit_eV": 0.77}, "structure": {"cell": {"a": 7.158, "c": 6.3}, "sites": [["Hf", "2e", 0, 0, 0.241], ["I", "3f", 0.3379, 0, 0], ["Br", "3g", 0.6993, 0, 0.5]], "relaxed_in": "r²SCAN+rVV10", "starting_structure": "a guess, made by putting other elements into another crystal's structure, and relaxing or resizing it with learned potentials"}, "ground_state": {"method": "r²SCAN+rVV10", "program": "dft", "energy_above_hull_meV_per_atom": 9, "band_gap_eV": 0.15, "band_gap_with_spin_orbit_eV": 0.13, "magnetic_order": "none"}, "notes_on_the_results": {"notes": ["The coupling changes the ground state's gap by at most a third, and on average narrows its direct gaps by under a third of the least one, so the bands are taken not to be inverted by it."]}, "run_times": {"this_property": ["HSE06 single point with band energies, 4 runs (8 atoms): from 12 s (36 k-points, bands at 2 k-points) to 90 s (80 k-points, bands at 4 k-points) on 16 vCPUs, summing to 3.1 min.", "HSE06+SOC single point with band energies, 2 runs (8 atoms, 36 k-points): 3.1 min (bands at 3 k-points) and 3.1 min (bands at 5 k-points) on 32 vCPUs (Intel Xeon).", "Together these used 4.1 vCPU-hours."]}}